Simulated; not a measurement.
{"material": "P2₁/c La₂Si₂O₇(001) on P4₂/mnm MgF₂(101)", "family": "junctions of semiconductors and insulators", "design": {"substrate": "MgF2", "film": "La2Si2O7", "fit": 1}, "method": "One abrupt interface between two stoichiometric slabs in vacuum, at 0 K, with the film strained to the substrate. Indices are on the axes of each space group's standard setting. Each crystal was relaxed beforehand in r²SCAN+rVV10 in VASP. The learned potential PET-MAD ranked its faces and endings, and with D3 chose the arrangement, and but for magnetic metals and some other magnets set the film's thinning and inner displacements and each slab's far face, which DFT holds as they are. r²SCAN+rVV10 in our DFT code (PAW, 480 eV, dipole correction) relaxed up to 6 Å on each side of the interface, and the same atoms of each slab alone, for up to three pairs of endings. The values are those of the pair with the highest work of separation less the cost of its two cuts, which is the potential's less what the bare slabs gain in DFT. Band edges are those of the unstrained bulk crystals in HSE06, plus any spin–orbit shift from r²SCAN in VASP, lined up by the atoms' potentials in each slab's middle, and followed to the interface along any field there.", "check_against_measurements": {"summary": "The valence offsets were compared with published measurements on 103 pairs, whatever face was measured, and the conduction offsets on 40, many of them derived from measured gaps. They were 0.91 and 0.93 eV off (root mean square). Half of the valence offsets were within 0.38 eV, but 19 missed by over 1 eV, and the worst by 3.9 eV. Sorted afterwards, those with a face that is said to be made neutral by a partly filled plane, or with a warning of a field, did no better than predicting no change, and those with a gap of over 6 eV were about 1.2 eV off. The work and the dipole are unchecked. About a fifth of the library was added after this comparison: most of its magnets, ordered alloys and semimetals, every crystal of over 24 atoms, and those with Pr, Nd or a noble gas.", "properties": {"valence offset": {"bar": "missed, with a mean error in a change of 0.92 eV, against a bar of 0.35 and 1.76 for predicting no change", "least_change_taken_as_resolved": "0.95 eV"}, "conduction offset": {"bar": "missed, with a mean error in a change of 0.70 eV, against a bar of 0.35 and 1.42 for predicting no change", "least_change_taken_as_resolved": "0.95 eV"}}}, "warnings": ["Only those faces of La₂Si₂O₇ that have small cells were tried, so it may have one of lower energy.", "Nothing tests how far the two crystals would react in time, or whether this interface could be grown. Other faces, endings or oxygen contents can give very different values."], "caution": "Some of these results are doubtful; see the notes after them.", "substrate": {"formula": "MgF2", "space_group": "P4_2/mnm", "lattice_lengths_A": [4.586, 4.586, 3.027], "face": "(101)", "cells_in_the_ending": 1, "outer_planes_before_relaxing": "F₂, Mg₂ at 0.8 Å, F₂ at 1.5 Å, F₂ at 2.5 Å", "on_the_relaxed_bare_face": "each element's outermost atom lies at a depth of 0.0 Å for F and 0.8 Å for Mg", "hse06_gap_eV": 9.63, "r2scan_rvv10_gap_without_spin_orbit_coupling_eV": 8.14, "spin_orbit_coupling_included": false, "bare_ionisation_energy_eV": 10.64, "bare_electron_affinity_eV": 1.01}, "film": {"formula": "La2Si2O7", "space_group": "P2_1/c", "lattice_lengths_A": [5.424, 8.746, 14.177], "face": "(001)", "cells_in_the_ending": 1, "outer_planes_before_relaxing": "LaO₂, SiO at 0.9 Å, LaO₂ at 2.1 Å, O₂ at 2.4 Å", "on_the_relaxed_bare_face": "each element's outermost atom lies at a depth of 0.0 Å for O, 1.0 Å for La and 1.2 Å for Si", "note": "The lattice lengths are the unstrained crystal's, and the bare levels the strained film's.", "hse06_gap_eV": 6.95, "r2scan_rvv10_gap_without_spin_orbit_coupling_eV": 5.57, "spin_orbit_coupling_included": true, "bare_ionisation_energy_eV": 7.39, "bare_electron_affinity_eV": 0.44}, "fit": "1 cell of La₂Si₂O₇(001) on 2 of MgF₂(101), with [100] along [10-1], in 50.4 Å² and 162 atoms; the film is strained by +4.9% and +1.3% in the plane and −2.5% along its normal", "values": {"valence_offset_eV": 2.96, "conduction_offset_eV": 0.28, "work_of_separation_J_per_m2": 1.2, "shortest_distance_across_A": 1.96, "interface_dipole_eV": -0.29, "alignment": "staggered (type II), with the lower conduction edge in MgF₂ and the higher valence edge in La₂Si₂O₇"}, "standard_errors": {}, "definitions": {"valence_offset_eV": "The film's valence edge less the substrate's.", "conduction_offset_eV": "The film's conduction edge less the substrate's.", "work_of_separation_J_per_m2": "The energy to part the interface into two relaxed slabs, with the film still strained.", "shortest_distance_across_A": "The shortest distance between an atom of the substrate and one of the film.", "interface_dipole_eV": "How far joining raises the film's levels against the substrate's, from where a common vacuum level puts them."}, "search": ["the learned potential PET-MAD, with D3's dispersion, relaxed 32 placings of 2 pairs of endings, and has a work of separation of 1.26 J/m² for this one", "MgF₂ ends, before relaxing and in one cell of its face, in F₂, Mg₂ at 0.8 Å, F₂ at 1.5 Å, F₂ at 2.5 Å", "La₂Si₂O₇ ends, before relaxing and in one cell of its face, in LaO₂, SiO at 0.9 Å, LaO₂ at 2.1 Å, O₂ at 2.4 Å"], "other_endings": ["in the same DFT with La₂Si₂O₇ ending in LaO, O at 0.4 Å, SiO at 1.2 Å, LaO₂ at 2.4 Å, which ranks 0.23 J/m² behind: valence offset +2.49 eV, conduction offset −0.19 eV, dipole −1.87 eV and work of separation 1.04 J/m², with a bare ionisation energy of 6.27 eV for La₂Si₂O₇ and O–Mg nearest across (its joined cell's furthest atom, of O, moved 0.85 Å)"], "bonding": "shortest distance across 1.96 Å (O–Mg, the film's atom first); contacts within 1.17 times their covalent radii and 0.7 Å of both atoms' shortest: O–Mg 4.0 per nm² at 1.96 Å, La–F 6.0 per nm² at 2.43–2.82 Å", "structure": {"cell_A": [[0.0, 5.495, 0.0], [-9.173, 0.0, 0.0], [0.0, 0.0, 53.76]], "symbols": "F F Mg Mg F F F F Mg Mg F F F F Mg Mg F F F F Mg Mg F F F F Mg Mg F F F F Mg Mg F F F F Mg Mg F F F F Mg Mg F F F F Mg Mg F F F F Mg Mg F F F F Mg Mg F F F F Mg Mg F F F F Mg Mg F F F F Mg Mg F F F F Mg Mg F F F F Mg Mg F F O O La Si O O La O O O Si Si O O O La O O Si La O O O O La Si O O La O O O Si Si O O O La O O Si La O O O O La Si O O La O O O Si Si O O O La O O Si La O O", "substrate_atoms": 96, "positions_from_the_learned_potential_A": [[-3.21, 5.0, 7.05], [-3.68, 2.26, 7.05], [-4.46, 0.72, 7.84], [-2.42, 3.47, 7.84], [-1.4, 1.84, 8.51], [-0.9, 4.58, 8.51], [-3.2, 3.35, 9.63], [-3.68, 0.6, 9.63], [-4.61, 4.5, 10.34], [-2.27, 1.75, 10.34], [-1.4, 0.16, 11.1], [-0.9, 2.9, 11.1], [-3.2, 1.68, 12.12], [-3.68, 4.43, 12.12], [-4.59, 2.84, 12.88], [-2.29, 0.09, 12.88], [-1.39, 4.0, 13.64], [-0.9, 1.25, 13.64], [-3.2, 0.01, 14.64], [-3.68, 2.76, 14.64], [-4.59, 1.17, 15.41], [-2.29, 3.92, 15.41], [-1.39, 2.33, 16.17], [-0.9, 5.08, 16.17], [-3.2, 3.84, 17.17], [-3.68, 1.1, 17.17], [-4.59, 5.0, 17.93], [-2.29, 2.25, 17.93], [-1.39, 0.66, 18.7], [-0.9, 3.41, 18.7], [-3.2, 2.18, 19.69], [-3.68, 4.92, 19.69], [-4.59, 3.33, 20.46], [-2.29, 0.59, 20.46], [-1.4, 4.48, 21.25], [-0.92, 1.76, 21.22], [-3.22, 0.49, 22.25], [-3.68, 3.24, 22.26], [-4.57, 1.63, 23.03], [-2.34, 4.4, 23.04], [-1.39, 2.82, 23.82], [-0.93, 0.11, 23.69], [-3.15, 4.39, 24.91], [-3.74, 1.6, 24.85], [-4.71, 5.48, 25.8], [-2.25, 2.65, 25.6], [-1.14, 1.07, 26.38], [-0.68, 3.95, 26.27], [-7.79, 5.0, 7.05], [-8.26, 2.26, 7.05], [-9.04, 0.72, 7.84], [-7.01, 3.47, 7.84], [-5.99, 1.84, 8.51], [-5.48, 4.58, 8.51], [-7.78, 3.35, 9.63], [-8.27, 0.6, 9.63], [-0.02, 4.5, 10.34], [-6.86, 1.75, 10.34], [-5.98, 0.16, 11.1], [-5.48, 2.9, 11.1], [-7.78, 1.68, 12.12], [-8.27, 4.43, 12.12], [0.0, 2.84, 12.88], [-6.88, 0.09, 12.88], [-5.97, 4.0, 13.64], [-5.49, 1.25, 13.64], [-7.78, 0.01, 14.64], [-8.27, 2.76, 14.64], [0.0, 1.17, 15.41], [-6.88, 3.92, 15.41], [-5.97, 2.33, 16.17], [-5.49, 5.08, 16.17], [-7.78, 3.84, 17.17], [-8.27, 1.1, 17.17], [0.0, 5.0, 17.93], [-6.88, 2.25, 17.93], [-5.97, 0.66, 18.7], [-5.49, 3.41, 18.7], [-7.78, 2.18, 19.69], [-8.27, 4.92, 19.69], [0.0, 3.33, 20.46], [-6.88, 0.59, 20.46], [-5.94, 4.52, 21.24], [-5.48, 1.74, 21.24], [-7.78, 0.53, 22.23], [-8.26, 3.29, 22.22], [-0.01, 1.71, 22.94], [-6.84, 4.44, 22.97], [-5.95, 2.84, 23.68], [-5.54, 0.12, 23.9], [-7.77, 4.31, 24.71], [-8.25, 1.62, 24.7], [-9.13, 5.48, 25.32], [-6.79, 2.71, 25.4], [-6.47, 1.28, 26.62], [-5.7, 3.94, 26.3], [-4.02, 0.98, 45.68], [-4.43, 4.03, 46.71], [-5.58, 2.42, 45.7], [-3.72, 4.91, 45.55], [-2.2, 4.56, 45.2], [-0.81, 1.72, 44.37], [-0.26, 4.89, 44.28], [-6.77, 0.71, 44.26], [-4.67, 4.36, 44.22], [-7.11, 3.61, 44.0], [-6.11, 4.86, 43.61], [-1.19, 1.98, 42.84], [-0.52, 3.39, 42.35], [-2.77, 1.9, 42.41], [-0.35, 0.75, 42.1], [-7.22, 1.97, 42.04], [-6.08, 5.13, 42.03], [-5.1, 2.47, 41.1], [-3.53, 2.12, 40.97], [-0.73, 4.72, 40.25], [-2.83, 3.35, 40.16], [-3.34, 0.78, 40.05], [-7.92, 3.21, 39.99], [-7.44, 0.64, 39.91], [-5.3, 4.77, 39.8], [-8.12, 1.86, 39.07], [-0.51, 1.45, 38.94], [-1.51, 4.31, 38.04], [-2.58, 2.02, 37.99], [-4.91, 3.29, 37.87], [-7.36, 2.07, 37.64], [-5.05, 0.69, 37.6], [-5.8, 2.07, 37.19], [-1.4, 4.61, 36.46], [-2.16, 0.5, 36.05], [-9.01, 4.61, 36.0], [-2.29, 3.39, 35.78], [-4.62, 4.66, 35.66], [-5.69, 2.37, 35.61], [-6.69, 5.24, 34.72], [-8.25, 4.82, 34.57], [-1.9, 1.91, 33.85], [-8.94, 0.54, 33.74], [-8.43, 3.47, 33.66], [-3.87, 0.41, 33.6], [-4.37, 3.33, 33.48], [-6.46, 1.96, 33.4], [-3.69, 4.56, 32.65], [-2.12, 4.2, 32.49], [-1.07, 1.58, 31.67], [-9.11, 4.72, 31.63], [-6.84, 0.45, 31.55], [-4.46, 4.75, 31.22], [-6.83, 3.34, 31.23], [-6.04, 4.71, 30.77], [-1.09, 1.84, 30.09], [-0.61, 3.31, 29.66], [-2.54, 1.43, 29.46], [-0.11, 0.68, 29.46], [-6.98, 1.75, 29.19], [-6.35, 5.04, 29.24], [-4.91, 2.42, 29.13], [-3.68, 1.88, 28.32], [-1.85, 4.86, 28.18], [-2.96, 3.0, 27.4], [-3.8, 0.5, 27.48]], "relaxed_positions_A": [[-3.21, 5.0, 7.05], [-3.68, 2.26, 7.05], [-4.46, 0.72, 7.84], [-2.42, 3.47, 7.84], [-1.4, 1.84, 8.51], [-0.9, 4.58, 8.51], [-3.2, 3.35, 9.63], [-3.68, 0.6, 9.63], [-4.61, 4.5, 10.34], [-2.27, 1.75, 10.34], [-1.4, 0.16, 11.1], [-0.9, 2.9, 11.1], [-3.2, 1.68, 12.12], [-3.68, 4.43, 12.12], [-4.59, 2.84, 12.88], [-2.29, 0.09, 12.88], [-1.39, 4.0, 13.64], [-0.9, 1.25, 13.64], [-3.2, 0.01, 14.64], [-3.68, 2.76, 14.64], [-4.59, 1.17, 15.41], [-2.29, 3.92, 15.41], [-1.39, 2.33, 16.17], [-0.9, 5.08, 16.17], [-3.2, 3.84, 17.17], [-3.68, 1.1, 17.17], [-4.59, 5.0, 17.93], [-2.29, 2.25, 17.93], [-1.39, 0.66, 18.7], [-0.9, 3.41, 18.7], [-3.2, 2.18, 19.69], [-3.68, 4.92, 19.69], [-4.59, 3.33, 20.46], [-2.29, 0.59, 20.46], [-1.41, 4.48, 21.25], [-0.91, 1.75, 21.22], [-3.21, 0.49, 22.24], [-3.68, 3.24, 22.25], [-4.56, 1.63, 23.04], [-2.35, 4.4, 23.07], [-1.4, 2.82, 23.82], [-0.92, 0.1, 23.68], [-3.14, 4.39, 24.91], [-3.74, 1.61, 24.86], [-4.73, 5.5, 25.84], [-2.25, 2.65, 25.63], [-1.11, 1.07, 26.37], [-0.66, 3.94, 26.27], [-7.79, 5.0, 7.05], [-8.26, 2.26, 7.05], [-9.04, 0.72, 7.84], [-7.01, 3.47, 7.84], [-5.99, 1.84, 8.51], [-5.48, 4.58, 8.51], [-7.78, 3.35, 9.63], [-8.27, 0.6, 9.63], [-0.02, 4.5, 10.34], [-6.86, 1.75, 10.34], [-5.98, 0.16, 11.1], [-5.48, 2.9, 11.1], [-7.78, 1.68, 12.12], [-8.27, 4.43, 12.12], [0.0, 2.84, 12.88], [-6.88, 0.09, 12.88], [-5.97, 4.0, 13.64], [-5.49, 1.25, 13.64], [-7.78, 0.01, 14.64], [-8.27, 2.76, 14.64], [0.0, 1.17, 15.41], [-6.88, 3.92, 15.41], [-5.97, 2.33, 16.17], [-5.49, 5.08, 16.17], [-7.78, 3.84, 17.17], [-8.27, 1.1, 17.17], [0.0, 5.0, 17.93], [-6.88, 2.25, 17.93], [-5.97, 0.66, 18.7], [-5.49, 3.41, 18.7], [-7.78, 2.18, 19.69], [-8.27, 4.92, 19.69], [0.0, 3.33, 20.46], [-6.88, 0.59, 20.46], [-5.95, 4.51, 21.23], [-5.47, 1.73, 21.23], [-7.78, 0.53, 22.22], [-8.26, 3.29, 22.21], [-0.01, 1.71, 22.95], [-6.83, 4.44, 22.98], [-5.95, 2.82, 23.67], [-5.53, 0.11, 23.89], [-7.77, 4.29, 24.7], [-8.25, 1.61, 24.7], [-9.12, 5.46, 25.33], [-6.77, 2.7, 25.41], [-6.42, 1.23, 26.56], [-5.68, 3.92, 26.28], [-4.05, 0.99, 45.73], [-4.46, 4.04, 46.76], [-5.61, 2.43, 45.75], [-3.75, 4.91, 45.6], [-2.23, 4.57, 45.25], [-0.84, 1.73, 44.43], [-0.29, 4.9, 44.34], [-6.8, 0.72, 44.31], [-4.7, 4.37, 44.27], [-7.13, 3.61, 44.05], [-6.14, 4.87, 43.67], [-1.22, 1.99, 42.9], [-0.55, 3.4, 42.41], [-2.8, 1.91, 42.46], [-0.38, 0.76, 42.15], [-7.25, 1.98, 42.1], [-6.11, 5.14, 42.08], [-5.13, 2.48, 41.15], [-3.56, 2.13, 41.03], [-0.76, 4.73, 40.31], [-2.86, 3.36, 40.22], [-3.37, 0.79, 40.1], [-7.95, 3.22, 40.04], [-7.47, 0.65, 39.96], [-5.33, 4.78, 39.85], [-8.15, 1.87, 39.13], [-0.54, 1.46, 38.99], [-1.54, 4.32, 38.09], [-2.61, 2.02, 38.05], [-4.94, 3.3, 37.92], [-7.39, 2.08, 37.7], [-5.08, 0.69, 37.65], [-5.83, 2.08, 37.24], [-1.43, 4.62, 36.51], [-2.19, 0.5, 36.1], [-9.04, 4.62, 36.06], [-2.31, 3.4, 35.84], [-4.65, 4.67, 35.71], [-5.72, 2.38, 35.66], [-6.72, 5.25, 34.77], [-8.28, 4.83, 34.63], [-1.93, 1.91, 33.9], [-8.97, 0.55, 33.79], [-8.46, 3.48, 33.71], [-3.9, 0.42, 33.65], [-4.4, 3.34, 33.54], [-6.49, 1.97, 33.45], [-3.72, 4.57, 32.7], [-2.15, 4.22, 32.53], [-1.08, 1.58, 31.7], [-9.14, 4.73, 31.69], [-6.87, 0.46, 31.57], [-4.49, 4.74, 31.26], [-6.86, 3.34, 31.26], [-6.07, 4.71, 30.8], [-1.13, 1.84, 30.13], [-0.66, 3.33, 29.7], [-2.58, 1.43, 29.5], [-0.14, 0.69, 29.48], [-7.01, 1.75, 29.28], [-6.36, 5.05, 29.26], [-4.94, 2.43, 29.11], [-3.69, 1.89, 28.33], [-1.83, 4.88, 28.18], [-2.94, 3.01, 27.43], [-3.78, 0.52, 27.47]], "largest_force_eV_per_A": 0.039}, "notes_on_the_results": {"warnings": ["The joined cell has rearranged, moving an atom of La in La₂Si₂O₇ by 1.3 Å, and another search could end elsewhere."]}, "run_times": ["structure search with the learned potential PET-MAD and D3 (162 atoms): 493 s on 16 vCPUs (AMD EPYC).", "r²SCAN+rVV10 potentials and edges of a bulk crystal in our DFT code, 2 runs (6 to 44 atoms): 3 to 11 s each on 16 vCPUs (AMD EPYC).", "HSE06 band edges of a bulk crystal in our DFT code (6 atoms): 5 s on 16 vCPUs (Intel Xeon).", "HSE06 band edges of a bulk crystal in our DFT code (44 atoms): 19 s on 60 vCPUs (AMD EPYC).", "r²SCAN+rVV10 relaxation of a slab in our DFT code, 5 runs (66 to 162 atoms): 70 to 1,222 s each on 16 vCPUs (AMD EPYC).", "r²SCAN+rVV10 single point of a slab in our DFT code, 5 runs (66 to 162 atoms): 26 to 124 s each on 16 vCPUs (AMD EPYC, Intel Xeon)."]}